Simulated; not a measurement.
{"material": "amorphous Si₅₈Al₂₃Sc₁₉ oxide", "family": "silicate, aluminate and oxynitride glasses", "design": {"Al": 23, "Mg": 0, "Sr": 0, "La": 0, "Y": 0, "Sc": 19, "Ta": 0, "Ti": 0, "nitrogen": 0}, "nominal_atomic_percent": {"Si": 20.79, "Al": 8.24, "Sc": 6.81, "O": 64.16}, "method": "One small cell of this glass, which a learned potential quenched from the melt. r²SCAN in the DFT code relaxed the atoms without spin, in a cell whose volume the potential had set, and HSE06 was run on the result. A gap lies between a cell's highest filled and lowest empty levels at Γ, so tail and defect states count. The formation energy is from the elements' crystals and O₂ and N₂ molecules, with no correction. The quench is many orders of magnitude faster than any real melt's, and the glass has no hydrogen or pores, so a deposited film may be denser or lighter. This composition may crystallise or unmix when it is really melted.", "check_against_measurements": "None of these values has been checked against measurements.", "atoms_in_the_cell": {"Al": 6, "O": 50, "Sc": 6, "Si": 16}, "shows_crystalline_order": false, "formation_energy_ev_per_atom": -3.095, "r2scan_gap_ev": 4.193, "hse06_gap_ev": 5.538, "relaxation": {"converged": true, "steps": 6, "energy_change_ev": -0.106, "largest_force_left_ev_per_angstrom": 0.041}, "structure_from_the_learned_potential": {"cubic_cell_side_angstrom": 10.282, "positions_angstrom": {"Al": [[7.201, 9.75, 3.735], [3.529, 3.568, 4.296], [0.511, 2.849, 1.084], [0.912, 1.716, 3.916], [7.699, 5.189, 5.141], [5.139, 1.036, 5.852]], "O": [[4.471, 0.903, 9.442], [3.549, 7.092, 4.721], [8.544, 2.796, 8.805], [9.51, 1.421, 4.498], [4.606, 9.005, 0.891], [9.058, 6.278, 5.227], [3.711, 0.197, 6.327], [1.116, 9.777, 7.316], [0.073, 8.906, 1.011], [6.906, 5.209, 0.649], [0.161, 3.848, 7.464], [2.453, 9.71, 9.863], [7.978, 4.04, 6.522], [8.719, 8.867, 4.637], [9.473, 0.31, 9.531], [8.504, 7.268, 0.285], [6.188, 6.001, 4.856], [5.775, 3.141, 1.978], [6.666, 0.362, 5.28], [5.435, 3.267, 9.494], [7.06, 1.236, 3.039], [1.588, 7.013, 9.118], [8.15, 9.326, 2.12], [7.829, 3.858, 3.974], [4.675, 8.728, 8.632], [3.537, 4.333, 2.654], [5.689, 8.967, 3.322], [4.233, 6.189, 9.304], [1.459, 0.505, 5.12], [2.764, 5.159, 0.518], [0.806, 4.302, 1.969], [8.653, 5.344, 8.819], [0.78, 1.423, 2.154], [6.625, 6.929, 8.843], [9.338, 7.053, 2.76], [1.132, 2.791, 9.758], [2.47, 4.522, 8.317], [0.895, 7.922, 4.527], [2.005, 6.541, 2.663], [6.955, 0.915, 9.138], [4.838, 6.839, 6.871], [4.893, 2.261, 4.4], [4.031, 4.67, 5.498], [9.031, 2.564, 1.148], [5.649, 2.02, 7.177], [2.991, 8.962, 3.053], [1.945, 2.981, 4.352], [4.437, 0.802, 2.358], [2.049, 2.001, 7.379], [8.735, 0.931, 7.008]], "Sc": [[7.733, 3.743, 2.011], [7.852, 2.145, 5.265], [9.919, 10.109, 5.795], [9.388, 0.522, 1.309], [4.916, 4.442, 0.598], [0.854, 8.937, 9.313]], "Si": [[9.073, 8.076, 1.541], [2.184, 0.561, 6.611], [4.04, 9.685, 9.791], [7.649, 6.147, 9.8], [1.459, 3.239, 8.256], [2.198, 5.073, 2.066], [9.585, 7.467, 4.317], [5.545, 1.826, 2.905], [5.617, 1.83, 8.786], [5.118, 7.221, 8.378], [2.377, 7.649, 3.786], [8.899, 4.049, 7.877], [4.681, 6.124, 5.434], [8.463, 1.185, 8.601], [4.439, 9.436, 2.446], [2.611, 5.813, 9.279]]}}, "structure_relaxed_by_dft": {"cubic_cell_side_angstrom": 10.282, "positions_angstrom": {"Al": [[7.217, 9.755, 3.736], [3.551, 3.569, 4.312], [0.511, 2.849, 1.096], [0.91, 1.715, 3.936], [7.726, 5.213, 5.129], [5.149, 1.011, 5.847]], "O": [[4.432, 0.881, 9.395], [3.594, 7.049, 4.655], [8.475, 2.846, 8.815], [9.487, 1.443, 4.537], [4.642, 9.004, 0.881], [9.097, 6.291, 5.228], [3.693, 0.213, 6.309], [1.099, 9.789, 7.355], [0.05, 8.918, 1.0], [6.912, 5.183, 0.637], [0.144, 3.835, 7.461], [2.454, 9.696, 9.914], [7.979, 4.065, 6.514], [8.77, 8.877, 4.645], [9.469, 0.369, 9.55], [8.477, 7.269, 0.299], [6.223, 6.036, 4.834], [5.759, 3.125, 1.951], [6.69, 0.376, 5.261], [5.373, 3.251, 9.47], [7.069, 1.243, 2.992], [1.606, 7.009, 9.164], [8.15, 9.326, 2.13], [7.833, 3.865, 3.968], [4.62, 8.697, 8.613], [3.562, 4.354, 2.678], [5.691, 8.984, 3.333], [4.234, 6.155, 9.298], [1.401, 0.497, 5.156], [2.78, 5.093, 0.5], [0.84, 4.278, 2.002], [8.66, 5.386, 8.801], [0.739, 1.413, 2.178], [6.607, 6.939, 8.852], [9.329, 7.056, 2.759], [1.116, 2.813, 9.765], [2.451, 4.534, 8.289], [0.937, 7.884, 4.487], [2.039, 6.552, 2.584], [6.943, 0.934, 9.203], [4.855, 6.837, 6.856], [4.923, 2.254, 4.388], [4.087, 4.652, 5.515], [9.023, 2.582, 1.161], [5.681, 1.988, 7.173], [3.006, 8.956, 3.03], [1.985, 2.946, 4.365], [4.43, 0.803, 2.339], [2.044, 2.004, 7.384], [8.69, 0.978, 7.05]], "Sc": [[7.706, 3.712, 2.009], [7.84, 2.18, 5.294], [9.87, 10.157, 5.863], [9.348, 0.529, 1.315], [4.906, 4.417, 0.579], [0.884, 8.92, 9.329]], "Si": [[9.067, 8.084, 1.545], [2.166, 0.56, 6.624], [4.041, 9.654, 9.79], [7.635, 6.145, 9.797], [1.45, 3.245, 8.253], [2.229, 5.054, 2.053], [9.621, 7.474, 4.31], [5.546, 1.817, 2.889], [5.603, 1.806, 8.779], [5.095, 7.192, 8.37], [2.409, 7.624, 3.741], [8.889, 4.075, 7.874], [4.714, 6.116, 5.417], [8.438, 1.236, 8.643], [4.45, 9.438, 2.435], [2.611, 5.793, 9.286]]}}, "run_times": ["a learned potential's quench at 7 K/ps in LAMMPS, 4 melts to a run, 4 runs (399 atoms): 3,148 to 3,287 s each on 4 vCPUs (Intel Xeon).", "a learned potential's quench of 6 small cells in LAMMPS (81 atoms): 222 s on 4 vCPUs (AMD EPYC).", "r²SCAN relaxation, 6 runs (78 to 81 atoms): 17 to 53 s each on 16 vCPUs (AMD EPYC).", "r²SCAN single point, 6 runs (78 to 81 atoms): 5 to 11 s each on 16 vCPUs (AMD EPYC, Intel Xeon).", "HSE06 single point, 6 runs (78 to 81 atoms): 13 to 21 s each on 16 vCPUs (AMD EPYC, Intel Xeon)."]}